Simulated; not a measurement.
{"series": "Paramagnetic pairs with Nb on a site of Zr in monoclinic ZrO₂, at the charge -2", "what_changes": "its partner (a small v is a vacancy)", "about": "These values are gathered from the members' own records, and the series may have further members that aren't given here. A pair of members is compared in the methods that have both. The methods disagree on it if two put it in opposite orders, each by more than any stated margin, and it's otherwise too close to tell if one is within that margin. Signs are counted likewise. A percentage is null where the mean size is within the margin. Agreement between methods doesn't show that they're right.", "quantities": [{"quantity": "the principal hyperfine coupling of ¹⁷O, for the shell and along the axis where it's largest in HSE06, in MHz", "methods_and_checks": ["These are calculated by DFT in VASP, in HSE06, a dielectric-dependent PBE0, r²SCAN and PBEsol, all at HSE06's static structure, with no spin–orbit coupling. Even in the hybrids, a small isotropic part can be off by tens of per cent or more for that reason, as each record's tests on radicals show. Each cell has one k-point. For the same spin density a coupling goes as 1/S. Against measured couplings, HSE06's median error in size was 7% for nuclei other than transition-metal guests' own, which passed our check, and 39% for those, which missed it: d³ and d⁵ ions were too small, and the d⁷ and d⁸ ions of Co, Ni and Cu too large."], "members": [{"member": "C_O, S = 1/2", "note": "on site 1 of O's 2 kinds (4 Zr at a mean 2.21 Å in the crystal); a small coupling of Zr is rough; the PAW file's error in its metal's a is large", "HSE06": -10.1, "DD-PBE0": -10.1, "r²SCAN": -12.8, "PBEsol": -8.81}, {"member": "Ca_Zr, S = 1/2", "note": "a small coupling of Zr is rough; the PAW file's error in its metal's a is large", "HSE06": 9.4, "DD-PBE0": 9.23, "r²SCAN": 5.44, "PBEsol": 9.15}, {"member": "F_i, S = 1", "note": "a small coupling of Zr is rough; the PAW file's error in its metal's a is large", "HSE06": 5.89, "DD-PBE0": 5.69, "r²SCAN": 2.09, "PBEsol": 5.79}, {"member": "Ge_Zr, S = 1/2", "note": "a small coupling of Zr is rough; the PAW file's error in its metal's a is large", "HSE06": 8.55, "DD-PBE0": 8.4, "r²SCAN": 4.78, "PBEsol": 8.28}, {"member": "Mg_Zr, S = 1/2", "note": "a small coupling of Zr is rough; the PAW file's error in its metal's a is large", "HSE06": 8.83, "DD-PBE0": 8.69, "r²SCAN": 5.38, "PBEsol": 8.8}, {"member": "O_i, S = 1/2", "note": "a small coupling of Zr is rough; the PAW file's error in its metal's a is large", "HSE06": -11.1, "DD-PBE0": -11.0, "r²SCAN": -13.0, "PBEsol": -10.1}, {"member": "Sr_Zr, S = 1/2", "note": "a small coupling of Zr is rough; the PAW file's error in its metal's a is large", "HSE06": 9.52, "DD-PBE0": 9.35, "r²SCAN": 5.57, "PBEsol": 9.22}, {"member": "v_O, S = 1/2", "note": "on site 1 of O's 2 kinds (4 Zr at a mean 2.21 Å in the crystal); a small coupling of Zr is rough; the PAW file's error in its metal's a is large", "HSE06": -12.5, "DD-PBE0": -12.7, "r²SCAN": -15.1, "PBEsol": -12.7}], "agreement": {"margin": 1.0, "all methods": {"on_each_member's_sign": {"agree": 8, "disagree": 0}, "on_each_pair's_order": {"agree": 21, "disagree": 0, "too_close_to_tell": 7}}, "DD-PBE0 against HSE06": {"on_each_member's_sign": {"agree": 8, "disagree": 0}, "on_each_pair's_order": {"agree": 21, "disagree": 0, "too_close_to_tell": 7}, "mean_difference": -0.116, "mean_absolute_difference_as_percent_of_the_mean_size": 1.5, "mean_absolute_difference_in_changes_between_members_as_percent_of_their_mean_size": 1.0}, "r²SCAN against HSE06": {"on_each_member's_sign": {"agree": 8, "disagree": 0}, "on_each_pair's_order": {"agree": 21, "disagree": 0, "too_close_to_tell": 7}, "mean_difference": -3.27, "mean_absolute_difference_as_percent_of_the_mean_size": 34.4, "mean_absolute_difference_in_changes_between_members_as_percent_of_their_mean_size": 7.8}, "PBEsol against HSE06": {"on_each_member's_sign": {"agree": 8, "disagree": 0}, "on_each_pair's_order": {"agree": 21, "disagree": 0, "too_close_to_tell": 7}, "mean_difference": 0.143, "mean_absolute_difference_as_percent_of_the_mean_size": 4.5, "mean_absolute_difference_in_changes_between_members_as_percent_of_their_mean_size": 5.8}}}, {"quantity": "the principal hyperfine coupling of ⁹¹Zr, for the shell and along the axis where it's largest in HSE06, in MHz", "methods_and_checks": ["These are calculated by DFT in VASP, in HSE06, a dielectric-dependent PBE0, r²SCAN and PBEsol, all at HSE06's static structure, with no spin–orbit coupling. Even in the hybrids, a small isotropic part can be off by tens of per cent or more for that reason, as each record's tests on radicals show. Each cell has one k-point. For the same spin density a coupling goes as 1/S. Against measured couplings, HSE06's median error in size was 7% for nuclei other than transition-metal guests' own, which passed our check, and 39% for those, which missed it: d³ and d⁵ ions were too small, and the d⁷ and d⁸ ions of Co, Ni and Cu too large."], "members": [{"member": "C_O, S = 1/2", "note": "on site 1 of O's 2 kinds (4 Zr at a mean 2.21 Å in the crystal); a small coupling of Zr is rough; the PAW file's error in its metal's a is large", "HSE06": 6.59, "DD-PBE0": 6.08, "r²SCAN": 6.4, "PBEsol": 1.64}, {"member": "Ca_Zr, S = 1/2", "note": "a small coupling of Zr is rough; the PAW file's error in its metal's a is large", "HSE06": -10.4, "DD-PBE0": -10.4, "r²SCAN": -8.91, "PBEsol": -12.4}, {"member": "F_i, S = 1", "note": "a small coupling of Zr is rough; the PAW file's error in its metal's a is large", "HSE06": -4.07, "DD-PBE0": -4.3, "r²SCAN": -3.63, "PBEsol": -5.24}, {"member": "Ge_Zr, S = 1/2", "note": "a small coupling of Zr is rough; the PAW file's error in its metal's a is large", "HSE06": -12.2, "DD-PBE0": -12.9, "r²SCAN": -10.8, "PBEsol": -15.0}, {"member": "Mg_Zr, S = 1/2", "note": "a small coupling of Zr is rough; the PAW file's error in its metal's a is large", "HSE06": -12.0, "DD-PBE0": -12.3, "r²SCAN": -10.6, "PBEsol": -14.1}, {"member": "O_i, S = 1/2", "note": "a small coupling of Zr is rough; the PAW file's error in its metal's a is large", "HSE06": -12.8, "DD-PBE0": -13.2, "r²SCAN": -11.6, "PBEsol": -16.4}, {"member": "Sr_Zr, S = 1/2", "note": "a small coupling of Zr is rough; the PAW file's error in its metal's a is large", "HSE06": -10.5, "DD-PBE0": -10.6, "r²SCAN": -9.16, "PBEsol": -12.1}, {"member": "v_O, S = 1/2", "note": "on site 1 of O's 2 kinds (4 Zr at a mean 2.21 Å in the crystal); a small coupling of Zr is rough; the PAW file's error in its metal's a is large", "HSE06": 22.0, "DD-PBE0": 19.7, "r²SCAN": 21.5, "PBEsol": 11.6}], "agreement": {"margin": 1.0, "all methods": {"on_each_member's_sign": {"agree": 8, "disagree": 0}, "on_each_pair's_order": {"agree": 24, "disagree": 0, "too_close_to_tell": 4}}, "DD-PBE0 against HSE06": {"on_each_member's_sign": {"agree": 8, "disagree": 0}, "on_each_pair's_order": {"agree": 24, "disagree": 0, "too_close_to_tell": 4}, "mean_difference": -0.568, "mean_absolute_difference_as_percent_of_the_mean_size": 5.0, "mean_absolute_difference_in_changes_between_members_as_percent_of_their_mean_size": 5.5}, "r²SCAN against HSE06": {"on_each_member's_sign": {"agree": 8, "disagree": 0}, "on_each_pair's_order": {"agree": 24, "disagree": 0, "too_close_to_tell": 4}, "mean_difference": 0.823, "mean_absolute_difference_as_percent_of_the_mean_size": 8.8, "mean_absolute_difference_in_changes_between_members_as_percent_of_their_mean_size": 6.9}, "PBEsol against HSE06": {"on_each_member's_sign": {"agree": 8, "disagree": 0}, "on_each_pair's_order": {"agree": 24, "disagree": 0, "too_close_to_tell": 4}, "mean_difference": -3.58, "mean_absolute_difference_as_percent_of_the_mean_size": 31.6, "mean_absolute_difference_in_changes_between_members_as_percent_of_their_mean_size": 24.0}}}]}